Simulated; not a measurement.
{"title": "Ordered monolayers of R–CH=CH₂ (R = undecyl) on Si(111), with one H on each top Si atom", "method": "Plane-wave PAW DFT in VASP 6.6.1, at 0 K with no vibrations. rev-vdW-DF2 relaxed the structures, and r²SCAN+rVV10, optB88-vdW and BEEF-vdW are single points on those. The three vdW-DFs use VASP's recommended PAW datasets at 500 eV, and r²SCAN+rVV10 harder ones at 600 eV. The single points have real-space projectors, a dipole correction and on a metal a finer mesh of k-points than the relaxations. Smearing is Gaussian, of 0.15 eV on a metal and otherwise 0.03, and energies are extrapolated to none. At each density, rigid molecules with extended chains were packed from random starts, the learned potential PET-MAD-S with D3 relaxed and varied the best of those, and DFT relaxed the lowest few. The free molecule is the lowest of up to four conformers, with its chain extended. Where a layer seemed to lie too high it had a further start, which was built from a like layer with another tail or on a like face, or came from a longer search on the potential.", "known_errors": "This kind of calculation missed our marks against measured monolayers, each of which was compared at its measured density, or else at the one with the lowest energy per molecule. For 33 layers the change of work function was off by 0.5 to 0.6 eV (69 to 87%, by the functional), mostly too negative, which is about as poor as guessing one value. Only 8 of those were measured from a clean face, and there rev-vdW-DF2 was off by 0.4 eV (56%). The tilts of 22 were off by 23° (109%), mostly too large. The thicknesses of 13 were off by 18%, and the densities of 18 by 19%, both mostly too small. The energies are unchecked. A second, harder search of 55 random layers found a packing over 0.1 eV lower for 3 of them, by up to 0.3 eV (16%). It moved their changes of work function, which depend strongly on the packing, by about 0.14 eV (12%) on average, and by up to 1.6 eV. Finer k-points moved 16 layers' energies by at most 0.02 eV (0.3% on average). The layer is a perfect crystal with at most three molecules in its cell, on a flat face. So small a cell can space the heads unevenly, which overstates a layer's crowding. A real layer has disordered chains, domains and pinholes, and may rebuild the face, as thiolates do on Cu, Ag and Au by binding adatoms. The search started from the stated form of the head, with acidic protons free to move, so another form may be lower. No barrier to forming the layer, or to its falling apart, was calculated. The energies leave out the entropy that a gas loses on binding, and any solvent, so they don't by themselves say which density forms. ", "face": {"name": "Si(111), with one H on each top Si atom", "made": "The slab was cut from the bulk crystal, with 3 bilayers and an H-capped back. The lowest bilayer and its H are held. It keeps the lattice constants of r²SCAN+rVV10, and was relaxed again in each layer's own cell."}, "molecule": {"formula": "C₁₃H₂₆", "smiles": "C=CCCCCCCCCCCC", "R": "undecyl"}, "equation": "Si–H* + R–CH=CH₂ → Si–CH₂CH₂R*", "notation": "* marks what is on the face, and a negative energy is downhill from the clean face and the gas. A tilt is from the face's normal, and the thickness runs from the clean face's highest atom to each molecule's highest, both other than H, and is averaged over the cell's molecules. The change of work function is that of the vacuum level over the face, against that under the slab. It leaves out band bending.", "layers": [{"molecules_per_nm²": 5.21, "area_per_molecule_Å²": 19.2, "molecules_in_the_cell": 2, "k_points": "2×5", "energy_of_the_equation_per_molecule_eV": {"rev-vdW-DF2": -2.23, "r²SCAN+rVV10": -2.35, "optB88-vdW": -2.63, "BEEF-vdW": -1.57}, "energy_per_area_in_rev-vdW-DF2_eV_per_nm²": -11.6, "change_of_work_function_eV": {"rev-vdW-DF2": -0.85, "r²SCAN+rVV10": -0.86, "optB88-vdW": -0.85, "BEEF-vdW": -0.85}, "tilt_of_each_tail_degrees": [31, 31], "thickness_Å": 15.2, "gauche_bonds_within_the_cell's_tails": 0, "each_molecule's_bonds_to_the_face_Å": ["C–Si 1.93", "C–Si 1.92"], "packings_relaxed_with_the_potential": 80, "DFT's_other_packings_above_it_eV_per_molecule": [0.02, 0.04, 0.69]}, {"molecules_per_nm²": 3.91, "area_per_molecule_Å²": 25.6, "molecules_in_the_cell": 2, "k_points": "3×3", "energy_of_the_equation_per_molecule_eV": {"rev-vdW-DF2": -2.25, "r²SCAN+rVV10": -2.35, "optB88-vdW": -2.63, "BEEF-vdW": -1.67}, "energy_per_area_in_rev-vdW-DF2_eV_per_nm²": -8.8, "change_of_work_function_eV": {"rev-vdW-DF2": -0.65, "r²SCAN+rVV10": -0.65, "optB88-vdW": -0.66, "BEEF-vdW": -0.66}, "tilt_of_each_tail_degrees": [50, 50], "thickness_Å": 12.3, "gauche_bonds_within_the_cell's_tails": 0, "each_molecule's_bonds_to_the_face_Å": ["C–Si 1.92", "C–Si 1.92"], "packings_relaxed_with_the_potential": 80, "DFT's_other_packings_above_it_eV_per_molecule": [0.03, 0.04]}, {"molecules_per_nm²": 3.13, "area_per_molecule_Å²": 32.0, "molecules_in_the_cell": 2, "k_points": "2×3", "energy_of_the_equation_per_molecule_eV": {"rev-vdW-DF2": -2.22, "r²SCAN+rVV10": -2.28, "optB88-vdW": -2.58, "BEEF-vdW": -1.84}, "energy_per_area_in_rev-vdW-DF2_eV_per_nm²": -6.9, "change_of_work_function_eV": {"rev-vdW-DF2": -0.61, "r²SCAN+rVV10": -0.61, "optB88-vdW": -0.61, "BEEF-vdW": -0.6}, "tilt_of_each_tail_degrees": [56, 55], "thickness_Å": 10.6, "gauche_bonds_within_the_cell's_tails": 0, "each_molecule's_bonds_to_the_face_Å": ["C–Si 1.92", "C–Si 1.91"], "packings_relaxed_with_the_potential": 80, "DFT's_other_packings_above_it_eV_per_molecule": [0.04, 0.08]}], "between_the_densities": {"molecules_per_nm²_with_the_lowest_energy_per_molecule": {"rev-vdW-DF2": 3.91, "r²SCAN+rVV10": 5.21, "optB88-vdW": 5.21, "BEEF-vdW": 3.13}, "one_density_is_within_0.05_eV_of_the_lowest_in_every_method": false, "energy_of_each_added_molecule_eV": {"from 3.13 to 3.91 per nm²": {"rev-vdW-DF2": -2.4, "r²SCAN+rVV10": -2.6, "optB88-vdW": -2.8, "BEEF-vdW": -1.0}, "from 3.91 to 5.21 per nm²": {"rev-vdW-DF2": -2.2, "r²SCAN+rVV10": -2.4, "optB88-vdW": -2.6, "BEEF-vdW": -1.3}}, "note": "An added molecule's energy is a small difference between two layers, which magnifies their errors several times."}, "structure_of_one_layer": {"molecules_per_nm²": 3.91, "cell_Å": [[7.687, 0.0, 0.0], [3.844, 6.657, 0.0], [0.0, 0.0, 48.0]], "atoms_Å": ["Si 5.77 1.11 2.50 held", "H 5.77 1.11 1.00 held", "Si 3.84 0.00 3.28 held", "Si -0.01 0.00 5.64", "Si 9.61 5.55 6.46", "Si 5.76 5.54 8.73", "Si 3.86 4.42 9.51", "H 3.98 4.35 11.01", "Si 7.69 4.44 2.50 held", "H 7.69 4.44 1.00 held", "Si 5.77 3.33 3.28 held", "Si 1.91 3.33 5.64", "Si 7.68 2.22 6.46", "Si 3.84 2.21 8.73", "Si 1.93 1.09 9.51", "H 2.06 1.02 11.01", "Si 1.92 1.11 2.50 held", "H 1.92 1.11 1.00 held", "Si 0.00 0.00 3.28 held", "Si 3.85 -0.01 5.63", "Si 5.76 5.55 6.39", "Si 9.59 5.57 8.84", "Si 7.65 4.47 9.62", "Si 3.84 4.44 2.50 held", "H 3.84 4.44 1.00 held", "Si 1.92 3.33 3.28 held", "Si 5.77 3.32 5.63", "Si 3.84 2.22 6.39", "Si 7.67 2.24 8.84", "Si 5.72 1.14 9.62", "C 7.55 4.47 11.53", "C 8.88 4.01 12.14", "C 8.86 3.58 13.61", "C 10.15 2.85 13.98", "C 10.20 2.30 15.40", "C 11.42 1.41 15.64", "C 11.49 0.83 17.05", "C 12.67 -0.11 17.27", "C 12.74 -0.68 18.69", "C 13.93 -1.62 18.90", "C 14.01 -2.20 20.31", "C 15.17 -3.18 20.49", "C 15.26 -3.77 21.89", "H 7.25 5.47 11.90", "H 6.73 3.78 11.82", "H 9.27 3.15 11.56", "H 9.63 4.81 12.01", "H 7.99 2.91 13.79", "H 8.70 4.46 14.27", "H 10.28 2.01 13.27", "H 11.01 3.52 13.80", "H 9.28 1.73 15.61", "H 10.20 3.14 16.13", "H 12.35 1.98 15.43", "H 11.41 0.58 14.90", "H 10.54 0.29 17.27", "H 11.53 1.65 17.79", "H 13.61 0.42 17.04", "H 12.62 -0.94 16.54", "H 12.80 0.15 19.42", "H 11.80 -1.21 18.92", "H 13.86 -2.45 18.17", "H 14.87 -1.09 18.67", "H 13.06 -2.72 20.55", "H 14.10 -1.38 21.05", "H 15.07 -3.99 19.75", "H 16.12 -2.66 20.24", "H 16.09 -4.50 21.98", "H 14.33 -4.29 22.16", "H 15.44 -2.99 22.65", "C 5.63 1.14 11.53", "C 6.96 0.68 12.14", "C 6.94 0.25 13.61", "C 8.23 -0.48 13.97", "C 8.28 -1.03 15.40", "C 9.50 -1.92 15.64", "C 9.56 -2.50 17.05", "C 10.75 -3.44 17.27", "C 10.82 -4.01 18.69", "C 12.00 -4.95 18.90", "C 12.08 -5.53 20.32", "C 13.25 -6.50 20.50", "C 13.34 -7.10 21.90", "H 5.33 2.14 11.90", "H 4.81 0.46 11.82", "H 7.34 -0.18 11.55", "H 7.71 1.48 12.00", "H 6.07 -0.41 13.79", "H 6.79 1.13 14.27", "H 8.36 -1.33 13.27", "H 9.10 0.18 13.80", "H 7.36 -1.60 15.61", "H 8.28 -0.19 16.12", "H 10.42 -1.34 15.44", "H 9.49 -2.74 14.90", "H 8.62 -3.04 17.27", "H 9.61 -1.67 17.79", "H 11.69 -2.90 17.04", "H 10.70 -4.27 16.54", "H 10.88 -3.17 19.42", "H 9.88 -4.54 18.92", "H 11.93 -5.78 18.18", "H 12.94 -4.42 18.66", "H 11.14 -6.04 20.56", "H 12.18 -4.70 21.05", "H 13.15 -7.32 19.75", "H 14.20 -5.99 20.25", "H 14.16 -7.83 21.98", "H 12.40 -7.61 22.17", "H 13.51 -6.32 22.66"]}, "run_times": ["rev-vdW-DF2 relaxation of a molecule in VASP, with the learned potential PET-MAD-S choosing the steps, 2 runs (39 atoms): 335 to 469 s each on 32 vCPUs (AMD EPYC).", "single points of a molecule in VASP, in rev-vdW-DF2, optB88-vdW, BEEF-vdW (39 atoms): 369 s on 32 vCPUs (AMD EPYC).", "single points of a molecule in VASP, in r²SCAN+rVV10 (39 atoms): 315 s on 32 vCPUs (AMD EPYC).", "search over packings with the learned potential PET-MAD-S and D3, 3 runs (102 to 118 atoms): 555 to 813 s each on 32 vCPUs (AMD EPYC).", "rev-vdW-DF2 relaxation in VASP, with the learned potential PET-MAD-S choosing the steps, 10 runs (102 to 118 atoms): 222 to 713 s each on 32 vCPUs (AMD EPYC, Intel Xeon).", "rev-vdW-DF2 relaxation in VASP, with the learned potential PET-MAD-S choosing the steps, 8 runs (24 to 40 atoms): 110 to 726 s each on 16 vCPUs (AMD EPYC).", "single points in VASP, in rev-vdW-DF2, optB88-vdW, BEEF-vdW, 3 runs (102 to 118 atoms): 548 to 900 s each on 32 vCPUs (AMD EPYC).", "single points in VASP, in r²SCAN+rVV10, 6 runs (24 to 118 atoms): 152 to 741 s each on 32 vCPUs (AMD EPYC, Intel Xeon).", "single points in VASP, in rev-vdW-DF2, with spin, 3 runs (102 to 118 atoms): 299 to 586 s each on 32 vCPUs (AMD EPYC, Intel Xeon).", "single points in VASP, in rev-vdW-DF2, optB88-vdW, BEEF-vdW, 3 runs (24 to 40 atoms): 429 to 613 s each on 16 vCPUs (AMD EPYC, Intel Xeon)."]}